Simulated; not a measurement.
{"subject": "Segregation of Cl to the Σ19 (116)[1-10] symmetric tilt boundary of Mo (bcc)", "series": ["Guests at the Σ19 (116)[1-10] symmetric tilt boundary of Mo (bcc), in which the guest changes", "Cl at the grain boundaries of Mo (bcc), in which the boundary changes", "Cl at the Σ19 (116)[1-10] symmetric tilt boundary of bcc metals, in which the host changes"], "method": "Plane-wave PAW r²SCAN, at a cutoff of 450 eV, with no spin–orbit coupling, zero-point energy or entropy. The periodic cell has 108 sites and one guest for every 0.61 nm² of the boundary, 8.2 Å from its images. Its size is fixed, and its second boundary, whose atoms are held, is 14.1 Å away. The learned potential PET-MAD proposed forms at the boundary from 78 starts. r²SCAN relaxed 7 of those forms, mostly the likeliest to be lowest. The perfect crystal, in a cell of 128 sites, was searched likewise. The starts had the guest both on sites and in holes, and an atom that it replaces goes to the perfect crystal. A guest beside a vacancy wasn't tried, and a large one may lie lower there. Relaxations ran to 0.015 eV/Å, looser than the program's default, on 6 k-points with a Gaussian smearing of 0.25 eV. Each energy is a single point on 32 k-points, at a smearing of 0.15 eV, with a search for lower electronic states, extrapolated to no smearing. In those the program solves a few k-points and interpolates to the rest, which isn't its default, and the search's trials take a coarser mesh. The other cells' meshes are about as dense. The other methods are such single points on r²SCAN's lowest structures, scaled to their own volume of Mo: PBEsol (390 eV, lengths × 0.9932) and RPBE (390 eV, lengths × 1.008). Neighbours are an element's atoms up to 1.25 times as far as its nearest. A segregation energy is a form's energy less that of the guest's lowest form in the perfect crystal, so a negative one means that the boundary binds it. Whether the guest would dissolve or precipitate isn't tested.", "known_errors": "In our tests on 14 cases in metals, twice the area moved the lowest segregation energy by 0.04 eV on average (6% of the mean size, and at most 0.20 eV), and the change in the work of separation by 0.05 eV on average (5% of the mean size, and at most 0.39 eV). Harder searches on other potentials found a form over 0.05 eV lower, in the bulk or at the boundary, in none of 40 random cases, and on the faces in 1 of 40.", "lab_check": "This sort missed its lab check, of segregation energies in metals. Differences between guests' enthalpies in one metal were off by 0.43 eV, or 139% of their measured size. The median of three of our higher-energy boundaries stood for a polycrystal. Ours is the lowest site's energy at 0 K, while a measurement is made hot, and averages over many sites.", "clean_boundary": {"method": "r²SCAN", "crystal": "bcc", "sigma": 19, "disorientation_deg": 26.53, "energy_J_m2": 2.155, "excess_volume_A": 0.3, "work_of_separation_J_m2": 4.65, "roomiest_hole_radius_A": 2.23, "roomiest_hole_radius_in_the_bulk_A": 1.76, "repeat_in_coincidence_cells": 1, "found_by": "A search of 2,052 trials on interatomic potentials, ranked by the learned PET-MAD, varied the grains' slide, the boundary's number of atoms and its repeat, at the crystal's composition. r²SCAN relaxed the lowest candidates, and this is the lowest of those that ended soundly, or the simplest that ties with it. Another form lies within 3% of its energy."}, "in_the_perfect_crystal": [{"form": "in place of Mo", "r²SCAN": {"site_without_the_guest": {"neighbours": "14 Mo at a mean 2.91 Å", "Voronoi_volume_A3": 15.6}, "guest_off_that_site_A": 0.47, "guest_to_neighbours_A": {"Mo": [2.49, 2.49, 2.49, 2.49, 2.77, 3.04, 3.05, 3.05, 3.05]}, "guest_Voronoi_volume_A3": 15.7, "largest_move_of_the_host_A": 0.09, "guest_Bader_charge_e": -0.8}}], "at_the_boundary": [{"form": "interstitial, 0.5 Å from the plane", "such_places_per_nm2": 6.54, "r²SCAN": {"nearest_site_of_the_clean_cell_A": 1.6, "guest_to_neighbours_A": {"Mo": [2.41, 2.46, 2.47, 2.56, 2.57, 2.6, 2.77]}, "guest_Voronoi_volume_A3": 15.5, "largest_move_of_the_host_A": 1.04, "guest_Bader_charge_e": -0.88, "segregation_energy_eV": -3.2}}, {"form": "interstitial, 0.9 Å from the plane", "such_places_per_nm2": 3.27, "r²SCAN": {"nearest_site_of_the_clean_cell_A": 1.95, "guest_to_neighbours_A": {"Mo": [2.31, 2.44, 2.46, 2.48, 2.49, 2.5, 2.7]}, "guest_Voronoi_volume_A3": 14.1, "largest_move_of_the_host_A": 0.37, "guest_Bader_charge_e": -0.96, "segregation_energy_eV": -2.21}}, {"form": "in place of Mo, 0.9 Å from the plane", "such_places_per_nm2": 3.27, "r²SCAN": {"site_without_the_guest": {"neighbours": "11 Mo at a mean 2.79 Å", "Voronoi_volume_A3": 15.7}, "guest_off_that_site_A": 0.49, "guest_to_neighbours_A": {"Mo": [2.38, 2.52, 2.54, 2.54, 2.7, 2.73]}, "guest_Voronoi_volume_A3": 16.2, "largest_move_of_the_host_A": 0.11, "guest_Bader_charge_e": -0.84, "segregation_energy_eV": -2.18}}, {"form": "near a site of Mo, whose atom it has pushed into a hole, 1.9 Å from the plane", "such_places_per_nm2": 3.27, "r²SCAN": {"site_without_the_guest": {"neighbours": "11 Mo at a mean 2.99 Å", "Voronoi_volume_A3": 19.6}, "guest_off_that_site_A": 0.92, "guest_to_neighbours_A": {"Mo": [2.3, 2.4, 2.43, 2.43, 2.45, 2.57]}, "guest_Voronoi_volume_A3": 14.1, "largest_move_of_the_host_but_for_the_pushed_atom_A": 0.21, "guest_Bader_charge_e": -0.97, "segregation_energy_eV": -1.99}}, {"form": "interstitial, 1.6 Å from the plane", "such_places_per_nm2": 6.54, "r²SCAN": {"nearest_site_of_the_clean_cell_A": 1.09, "guest_to_neighbours_A": {"Mo": [2.27, 2.28, 2.35, 2.45, 2.46]}, "guest_Voronoi_volume_A3": 14.8, "largest_move_of_the_host_A": 1.39, "guest_Bader_charge_e": -0.91, "segregation_energy_eV": -1.86}}], "lowest_form": {"segregation_energy_eV": {"r²SCAN": -3.2, "PBEsol": -2.92, "RPBE": -2.79}, "agreement": "The methods agree on the sign. In r²SCAN, PBEsol and RPBE the boundary binds the guest. They span 0.41 eV, or 13% of the largest."}, "cohesion": {"method": "The cell is parted at the weakest cut that was found for the clean boundary (others may be as weak) by 13 Å of vacuum, with a dipole correction, and relaxed. The change in the work of separation is the guest's energy on the faces less that in its lowest form at the boundary (Rice and Wang's measure), so a positive one strengthens it and a negative one embrittles it. This is ideal brittle parting, with no plasticity, and it matters only as far as the guest gathers there. r²SCAN relaxed 6 of the potential's forms on the faces.", "lab_check": "This sort passed its lab check, of the sign of a guest's effect on cohesion in metals. Most of those measurements are loose, and the size of the change is unchecked.", "with_the_guest_in_its_lowest_form_on_or_just_under_either_face": {"form": "added, 1.9 Å beyond the outermost plane of a face", "r²SCAN": {"guest_to_neighbours_A": {"Mo": [2.49, 2.52]}, "largest_move_of_the_host_A": 0.32, "guest_Bader_charge_e": -0.66, "change_in_work_function_eV": 0.64, "segregation_energy_eV": -6.55}, "change_in_work_of_separation_eV_per_guest": {"r²SCAN": -3.35, "PBEsol": -2.87, "RPBE": -3.42}, "at_this_coverage": {"r²SCAN": {"J_m2": -0.88, "percent_of_the_clean_work": -18.9}}, "agreement": "The methods agree on the sign. In r²SCAN, PBEsol and RPBE it lowers the work of separation of the boundary. They span 0.55 eV, or 16% of the largest."}, "with_the_guest_left_where_that_cut_finds_it": {"form": "added, 1.6 Å beyond the outermost plane of a face", "r²SCAN": {"guest_to_neighbours_A": {"Mo": [2.43, 2.51]}, "largest_move_of_the_host_A": 0.11, "guest_Bader_charge_e": -0.65, "change_in_work_function_eV": 0.35, "segregation_energy_eV": -6.51}, "change_in_work_of_separation_eV_per_guest": {"r²SCAN": -3.31, "PBEsol": -2.9, "RPBE": -3.4}, "at_this_coverage": {"r²SCAN": {"J_m2": -0.87, "percent_of_the_clean_work": -18.6}}, "agreement": "The methods agree on the sign. In r²SCAN, PBEsol and RPBE it lowers the work of this parting, which isn't the easiest. They span 0.50 eV, or 15% of the largest."}}, "structure": {"about": "The lowest form at the boundary, relaxed in r²SCAN, in Å, from the guest outwards. The boundary is normal to z.", "cell": [[4.456, 6.867, 0.0], [-4.456, 6.867, 0.0], [0.0, 0.0, 28.196]], "atoms": "Cl 0.00 0.00 0.00; Mo -2.40 0.19 0.00; Mo 0.78 0.52 -2.28; Mo 0.77 0.56 2.28; Mo 0.84 2.42 0.01; Mo 0.78 -2.00 1.42; Mo 0.78 -2.04 -1.42; Mo -1.48 -2.34 0.00; Mo 3.42 0.18 -0.04; Mo -1.52 2.58 -1.71; Mo -1.52 2.61 1.72; Mo -1.51 -1.62 2.81; Mo -1.50 -1.66 -2.81; Mo -1.50 0.84 -3.74; Mo -1.50 0.89 3.74; Mo -3.77 0.50 -2.20; Mo 2.97 -1.62 2.82; Mo -3.78 0.54 2.22; Mo 2.98 -1.67 -2.83; Mo 0.73 2.98 -3.24; Mo 0.72 -4.44 0.02; Mo 0.73 3.03 3.26; Mo 0.73 -1.27 4.33; Mo 0.73 -1.33 -4.32; Mo -1.48 4.48 0.00; Mo -1.49 -4.24 1.68; Mo -1.49 -4.27 -1.67; Mo 2.95 0.84 -3.74; Mo 2.95 0.89 3.74; Mo 0.73 -3.83 3.25; Mo 0.71 4.83 -1.40; Mo 0.73 -3.88 -3.24; Mo 0.71 4.87 1.40; Mo 0.73 1.19 -5.30; Mo 0.73 1.25 5.30; Mo -1.49 3.36 -4.79; Mo -1.50 -0.91 5.81; Mo -1.50 3.42 4.79; Mo -1.50 -3.45 4.77; Mo -1.49 -0.97 -5.82; Mo -1.50 -3.51 -4.78; Mo 2.96 -0.91 5.81; Mo 2.96 -0.98 -5.82; Mo 0.73 -3.07 6.32; Mo 0.73 5.54 -4.32; Mo 0.73 -3.15 -6.31; Mo 0.72 5.60 4.32; Mo -1.50 1.54 -6.81; Mo -1.50 1.61 6.80; Mo 0.73 3.72 -6.31; Mo 0.73 -0.62 -7.34; Mo 0.73 3.79 6.32; Mo 0.73 -0.53 7.36; Mo 2.96 1.54 -6.81; Mo 2.96 1.61 6.80; Mo 0.73 -5.61 5.31; Mo 0.73 -5.68 -5.30; Mo -3.72 -0.62 -7.34; Mo -3.73 -0.54 7.36; Mo -1.50 -2.71 7.84; Mo -1.49 -2.79 -7.84; Mo 0.73 1.90 -8.34; Mo 0.73 1.99 8.34; Mo -1.50 4.08 -7.85; Mo -1.50 -0.18 8.87; Mo -1.50 4.15 7.84; Mo -1.50 -0.25 -8.89; Mo 2.96 -0.18 8.87; Mo 2.96 -0.25 -8.89; Mo 0.73 -4.88 8.34; Mo 0.73 -2.34 9.39; Mo 0.73 -2.43 -9.37; Mo 0.73 -4.97 -8.34; Mo -1.50 2.33 9.81; Mo -1.49 2.25 -9.84; Mo 0.73 4.44 -9.37; Mo 0.73 0.09 -10.42; Mo 0.73 4.53 9.39; Mo 0.73 0.19 10.44; Mo 2.96 2.25 -9.84; Mo -1.50 -4.54 9.81; Mo -3.72 0.10 -10.42; Mo -3.73 0.19 10.44; Mo -1.50 -1.95 10.90; Mo -1.50 -2.06 -10.91; Mo 2.96 -1.95 10.90; Mo 2.96 -2.06 -10.91; Mo 0.73 2.59 -11.32; Mo 0.73 2.68 11.31; Mo -1.50 0.53 11.97; Mo 0.73 -4.18 11.32; Mo -1.50 0.45 -12.00; Mo 0.73 -4.27 -11.32; Mo 2.96 0.53 11.97; Mo 2.96 0.45 -12.00; Mo 0.73 -1.66 -12.44; Mo 0.73 -1.52 12.51; Mo -1.50 3.05 12.68; Mo -1.50 2.95 -12.76; Mo -1.50 -3.82 12.68; Mo -1.50 -3.92 -12.76; Mo 0.73 5.21 -12.43; Mo 0.73 5.35 12.51; Mo 0.73 0.75 -13.60; Mo -3.72 0.75 -13.60; Mo -1.50 -1.38 14.07; Mo 2.96 -1.38 14.07; Mo 0.73 3.31 14.06; Mo 0.73 -3.56 14.06"}, "run_times": ["relaxations with the learned potential PET-MAD, which propose the guest's sites, 3 runs (108 to 128 atoms): 167 to 249 s each on 16 vCPUs (AMD EPYC).", "r²SCAN relaxation, 24 runs (108 to 129 atoms): 177 to 1,563 s each on 8 vCPUs (AMD EPYC, Intel Xeon).", "r²SCAN single point, with a search for lower electronic states, in the DFT code, 2 runs (108 to 128 atoms): 340 to 644 s each on 16 vCPUs (AMD EPYC).", "r²SCAN single point, with a search for lower electronic states, in the DFT code (128 atoms): 35 s on one H100.", "PBEsol stresses of the perfect crystal, for its lattice, in the DFT code (1 atoms): 5 s on 16 vCPUs (AMD EPYC).", "PBEsol single point, with a search for lower electronic states, in the DFT code, 7 runs (108 to 128 atoms): 19 to 32 s each on one H200.", "RPBE stresses of the perfect crystal, for its lattice, in the DFT code (1 atoms): 4 s on 16 vCPUs (AMD EPYC).", "RPBE single point, with a search for lower electronic states, in the DFT code (128 atoms): 24 s on one H100.", "RPBE single point, with a search for lower electronic states, in the DFT code, 6 runs (108 to 128 atoms): 22 to 30 s each on one H200.", "r²SCAN single point, with a search for lower electronic states, in the DFT code, 8 runs (108 to 109 atoms): 31 to 69 s each on one H200."]}